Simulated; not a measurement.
{"property": "energy of a planar fault in a random alloy", "host": "Ru", "host_structure": "hcp", "alloy": "Ru(1−x)Mo(x) at x = 0.083", "fault": "midpoint of the slip by 1/3[1 -1 0 0] on (0 0 0 1)", "series": ["The midpoint of the slip by 1/3[1 -1 0 0] on (0 0 0 1) in hcp Ru(1−x)Mo(x)", "The midpoint of the slip by 1/3[1 -1 0 0] on (0 0 0 1) in hcp Ru with a guest on a twelfth of the sites of Ru"], "definition": "The energy is the excess over the same cell before it slips, for each unit of area. The midpoint lies at or near the top of the slip's barrier. It's the mean over six planes, each slipped in turn, with no atoms changing places, and so with no segregation. The alloy is taken as random, in the host's structure, and needn't be stable so.", "method": "r²SCAN, with plane waves and PAW, in a leaning periodic cell of 72 atoms with no vacuum, and one fault in its 13 Å. The cell is a special quasirandom one of our own making, with as many guests in each plane, annealed so that their pairs, and the changes in those on slipping, are near a random alloy's. Its volume and c/a and atoms were relaxed. After each slip the atoms and the cell's height relaxed again, with each atomic plane's centre held sideways. The plane waves faded out smoothly about a cutoff of 450 eV, with Gaussian smearing of 0.2 eV, and energies are taken to zero width. It was relaxed on 3×3×2 k-points, and its energy is on 6×6×4. The DFT code's search for lower electronic states ran on each final structure, on the coarser mesh, and included magnetic ones. PBEsol and RPBE repeated every slip as single points on r²SCAN's structures, at 360 and 360 eV. The structures were scaled by 0.996 for PBEsol and 1.011 for RPBE, which brings the pure host to that functional's own volume. There is no spin–orbit coupling, and no vibration or temperature. r²SCAN took 3 such cells, from different seeds, and the energy is their mean. The other methods took the first alone, and add r²SCAN's change from that to the mean. The details below are the first's.", "known_errors": "The energy of slip hasn't been checked against measurements. Denser k-meshes moved three metallic alloys' energies by about 2 mJ/m² or less, which is up to a third of a small one. Six pure metals in this short cell were within 3 mJ/m² of their own records, which is 16% for Ag. Dilute cells from different seeds can be alike, and then understate the error. ", "fault_energy_mJ_per_m2": {"r2SCAN": 921, "PBEsol": 950, "RPBE": 830}, "agreement": "The methods agree on the sign. They span 120, or 13% of their mean size.", "by_cell_r2SCAN_mJ_per_m2": [925, 919, 918], "by_slip_mJ_per_m2": {"r2SCAN": [934, 914, 930, 941, 905, 923], "PBEsol": [962, 945, 957, 971, 936, 952], "RPBE": [842, 825, 837, 849, 817, 832]}, "standard_deviation_of_single_slips_r2SCAN_mJ_per_m2": 13.1, "at_the_fault_r2SCAN": {"on_the_coarser_mesh_mJ_per_m2": 977, "expansion_along_the_normal_ang": 0.11, "bonds_across_a_plane": {"Mo–Mo": {"count": 0.2, "mean_ang": 2.715}, "Mo–Ru": {"count": 3.7, "mean_ang": 2.658}, "Ru–Ru": {"count": 20.2, "mean_ang": 2.68}}}, "before_the_slip_r2SCAN": {"a_ang": 2.715, "c_ang": 4.28, "a_over_the_host's": 1.004, "bonds_in_the_cell": {"Mo–Mo": {"count": 1.0, "mean_ang": 2.722}, "Mo–Ru": {"count": 70.0, "mean_ang": 2.692}, "Ru–Ru": {"count": 361.0, "mean_ang": 2.682}}, "mean_bader_charges_e": {"Ru": -0.07, "Mo": 0.82}, "cell_ang": [[8.145, -4.703, 0.0], [0.0, 9.405, 0.0], [0.0, 0.0, 12.839]], "atoms_ang": ["Ru 1.335 0.794 1.071", "Ru 2.712 3.156 1.065", "Ru 4.093 0.779 1.069", "Ru 5.415 3.126 1.077", "Ru 6.779 0.782 1.066", "Mo 0.000 7.839 1.065", "Ru 1.372 5.481 1.071", "Ru 2.719 -1.578 1.076", "Ru 4.063 5.495 1.064", "Ru 5.434 -1.564 1.067", "Ru 6.795 -3.905 1.069", "Ru 0.009 3.128 1.072", "Mo 2.715 1.571 3.194", "Ru 4.079 3.932 3.211", "Ru 5.453 1.570 3.205", "Ru 6.788 3.918 3.206", "Ru 0.001 6.266 3.216", "Ru 1.363 -0.793 3.218", "Ru 2.717 6.266 3.206", "Ru 4.068 -0.803 3.221", "Ru 5.429 -3.145 3.209", "Ru 6.793 -0.777 3.204", "Ru -0.014 1.575 3.214", "Ru 1.341 3.926 3.216", "Ru 1.344 0.789 5.364", "Ru 2.706 3.141 5.353", "Ru 4.062 0.786 5.338", "Mo 5.416 3.126 5.354", "Ru 6.791 0.782 5.352", "Ru 0.009 7.831 5.341", "Ru 1.362 5.491 5.358", "Ru 2.702 -1.581 5.350", "Ru 4.066 5.500 5.343", "Ru 5.441 -1.571 5.359", "Ru 6.797 -3.902 5.349", "Ru -0.001 3.125 5.339", "Ru 2.705 1.575 7.487", "Ru 4.077 3.925 7.492", "Ru 5.448 1.575 7.495", "Ru 6.789 3.919 7.489", "Ru -0.003 6.269 7.488", "Ru 1.346 -0.781 7.492", "Ru 2.715 6.259 7.492", "Mo 4.062 -0.789 7.452", "Ru 5.427 -3.151 7.486", "Ru 6.797 -0.774 7.490", "Ru -0.008 1.576 7.492", "Ru 1.347 3.918 7.489", "Ru 1.350 0.786 9.617", "Ru 2.718 3.141 9.632", "Ru 4.076 0.794 9.629", "Ru 5.420 3.126 9.621", "Ru 6.786 0.796 9.627", "Ru 0.007 7.833 9.641", "Ru 1.366 5.489 9.622", "Ru 2.708 -1.583 9.627", "Ru 4.064 5.490 9.631", "Mo 5.444 -1.573 9.663", "Ru 6.800 -3.917 9.626", "Ru 0.014 3.124 9.631", "Mo 2.714 1.565 11.789", "Ru 4.092 3.928 11.762", "Ru 5.450 1.578 11.770", "Ru 6.781 3.920 11.768", "Ru 0.003 6.260 11.764", "Ru 1.368 -0.795 11.762", "Ru 2.716 6.269 11.776", "Ru 4.059 -0.800 11.763", "Ru 5.432 -3.154 11.777", "Ru 6.806 -0.779 11.777", "Ru -0.012 1.578 11.763", "Ru 1.341 3.925 11.764"]}, "run_times": ["r²SCAN relaxation of the perfect crystal, in the DFT code (2 atoms): 19 s on 8 vCPUs (AMD EPYC).", "r²SCAN relaxation and single point of the perfect alloy, in the DFT code, 3 runs (72 atoms): 555 to 602 s each on 16 vCPUs (AMD EPYC).", "r²SCAN relaxation and single point of the alloy, slipped on one plane, in the DFT code, 18 runs (72 atoms): 615 to 812 s each on 16 vCPUs (AMD EPYC).", "PBEsol search for the perfect crystal's volume, in the DFT code (2 atoms): 7 s on 8 vCPUs (AMD EPYC).", "PBEsol single points on r²SCAN's structures, in the DFT code, 7 runs (72 atoms): 190 to 328 s each on 16 vCPUs (AMD EPYC).", "RPBE search for the perfect crystal's volume, in the DFT code (2 atoms): 9 s on 8 vCPUs (AMD EPYC).", "RPBE single points on r²SCAN's structures, in the DFT code, 7 runs (72 atoms): 198 to 280 s each on 16 vCPUs (AMD EPYC)."]}